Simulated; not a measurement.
{"reaction": "Ir(acac)(CO) + N2O → IrO(acac)(CO) + N2", "what": "Oxidation in the gas: N2O gives its O to the metal.", "abbreviations": {"acac": "acetylacetonate, C5H7O2"}, "about": "One reaction of two uncharged molecules in the gas. The first is a precursor for atomic layer or chemical vapour deposition, a fragment of one or the product of its earlier exchanges, and the other a co-reactant, etchant, by-product or radical that it may meet. Such reactions run where doses overlap, and are only analogues of those on a surface. The reaction was listed by rule, so the same pair may react faster in another way, and its molecules may never have been made. Each is taken as a monomer, though some, such as BH3 and many of Al's, dimerise. Formulas show which atoms are joined, and no multiple bonds.", "method": {"program": "PySCF 2.15.1, in Gaussian basis sets with density fitting. Elements beyond Kr have scalar-relativistic core potentials, and lighter ones no relativity.", "search": "The learned potential OrbMol-v2 searched each molecule's shapes, conformers and spins. It sought the path from random guesses with the bonds half made, and by drawing the free molecules together, and followed each saddle down on both sides. Isomers of one complex are taken to interconvert freely.", "structures": "The lowest few forms of each molecule and the lowest path's saddles were relaxed in ωB97X-D3(BJ), in def2-TZVP with def2-SVP on C and H. So were that path's intermediates, and the reactants' complex and the deepest one where the potential binds them by over 34 kJ/mol, in one whole spin. That functional also gave the harmonic vibrations (by finite differences), the dipoles, the Mayer bond orders and the Hirshfeld charges, whose free atoms are spherical, spin-restricted Hartree–Fock ones.", "energies": "Single points on those structures in def2-TZVPD, with no counterpoise correction. ωB97M-V is the main method, and each molecule has the spin that is lowest in it. Open shells are unrestricted, and so is a singlet saddle, pair's complex or molecule with a partly filled d shell, where ωB97X-D3(BJ) finds that lower. Those states were tested for stability only in that functional, from which the others start. The d⁰ molecules of Cr, Ru and Os were tested too, unless a doubt says otherwise, but are taken as open shells only where all four functionals prefer that by 8 kJ/mol or more, since exact exchange favours it. Other singlet molecules are restricted and untested. r²SCAN has no exact exchange, and usually puts barriers too low. Spin–orbit coupling is left out, but for the levels of free O, OH and halogen atoms, which are from separate first-order PBE0 runs in our DFT code.", "thermal_terms": "Ideal gases at 1 bar, of rigid rotors with unscaled harmonic vibrations, each in one conformer. The entropy of modes under about 100 cm⁻¹ is damped by Grimme's formula. All the methods share these terms.", "rates": "Transition-state theory from the free reactants over each saddle, with Eckart's tunnelling. That is in series with their meeting, as hard spheres 5 Å across, and with the products' parting, by detailed balance with such a meeting (or for a single product, with its falling apart at kT/h). They're forward rates, in the limit of high pressure, with any complex in a steady state. An error of 10 kJ/mol changes one eightfold at 300 °C. The shared entropies' error can be tenfold too, and isn't in the spread."}, "known_errors": ["Against measurements on small molecules, ωB97M-V missed three of our five marks. Its reaction enthalpies are off by 7 kJ/mol on average (8%) in 27 cases with no transition metal, which passed, and by 20 (24%) in 14 with one, which missed. Its 16 rates of abstraction are off threefold on average, which passed. Its 12 other rates are off twentyfold, and their changes between like cases by 106%, which missed. The worst are its only two of transition metals: Ti(NMe2)4 with NH3 is ten million times too slow, for no known reason, and Fe(CO)4 with H2, which changes spin, 20,000 times too fast. Its 20 activation energies are off by 7 kJ/mol (42%), which missed. In that order CCSD(T), which lacks that Ti case, is off by 6%, 16%, elevenfold, eightfold and 21%. Four more cases have no calculated rate. Nearly all the rates are of silanes and germanes, and none is of Mo, W, Ru, Rh or Ir, nor of an exchange between centres, a silylation, an addition to an oxo or a transfer of O.", "In 47 random cases with a rate, most of them small, a separate search from other random starts gave one over ten times higher in 1 (2%), by 300,000 times, and over ten times lower in 2.", "DFT refines only the potential's lowest saddle for a stage, unless that fails. "], "molecules": {"Ir(acac)(CO)": {"spin": "singlet", "charges_e": ["Ir +0.11"], "dipole_D": 4.44, "symmetry_number": 1}, "N2O": {"spin": "singlet", "reacting_bonds": ["N–O 1.18 Å, order 1.74"], "charges_e": ["N +0.22"], "dipole_D": 0.16, "symmetry_number": 1}, "IrO(acac)(CO)": {"spin": "triplet", "other_spins_over_it_kJ_mol": {"singlet, as one determinant that mixes spins (⟨S²⟩ is 0.75 in ωB97M-V), so the pure spin's gap can be twice this": {"ωB97M-V": 27.9, "PW6B95-D3(BJ)": 25.2, "PBE0-D3(BJ)": 25.7, "r²SCAN-D4": 25.1}}, "reacting_bonds": ["Ir–O 1.77 Å, order 1.67"], "charges_e": ["Ir +0.23"], "dipole_D": 5.2, "symmetry_number": 1}, "N2": {"spin": "singlet", "dipole_D": 0.0, "symmetry_number": 2}}, "reaction_enthalpy_at_298_K_kJ_mol": {"ωB97M-V": -235.7, "PW6B95-D3(BJ)": -214.8, "PBE0-D3(BJ)": -203.0, "r²SCAN-D4": -218.0, "range": "32.7 kJ/mol, 15% of their mean size", "signs": "agree"}, "of_which_zero_point_kJ_mol": -9.2, "reaction_entropy_at_298_K_J_mol_K": 7.0, "ωB97M-V_reaction_free_energy_at_1_bar_kJ_mol": {"100 °C": -238.3, "200 °C": -239.0, "300 °C": -239.9, "400 °C": -240.8}, "paths": [{"whole_spin": "singlet", "tries": 624, "path": "The lowest found. A lower one may exist.", "stages": [{"saddle_between": "the reactants' complex and the products' complex, by descents on the potential, whose saddle is like this one", "imaginary_mode_cm-1": "373i", "enthalpy_over_the_free_reactants_at_298_K_kJ_mol": {"ωB97M-V": 11.6, "PW6B95-D3(BJ)": 19.3, "PBE0-D3(BJ)": 19.3, "r²SCAN-D4": -10.7, "range": "30.0 kJ/mol, 197% of their mean size", "signs": "differ"}, "of_which_zero_point_kJ_mol": -2.4, "entropy_at_298_K_J_mol_K": -159.0, "parting": ["N–O 1.69 Å, order 0.45"], "forming": ["Ir–O 2.01 Å, order 0.98"], "other_bonds_between_the_two": ["Ir–N 3.00 Å, order 0.12", "Ir–N 1.94 Å, order 0.71"], "charge_on_the_first_reactants_atoms_e": 0.35, "structure_Å": "Ir 0.00 0.00 0.00; C 0.15 -2.93 3.19; H 0.52 -3.96 3.26; H -0.93 -2.91 3.42; H 0.66 -2.30 3.93; C 0.35 -2.34 1.82; O -0.07 -1.15 1.69; C 0.98 -3.10 0.81; H 1.29 -4.11 1.06; C 1.24 -2.66 -0.49; C 1.93 -3.55 -1.48; H 1.27 -3.69 -2.35; H 2.84 -3.06 -1.83; H 2.17 -4.53 -1.05; O 0.94 -1.49 -0.97; C 0.06 1.06 -1.52; O 0.08 1.72 -2.45; N -0.13 2.38 1.83; N -0.36 1.52 1.15; O -1.76 0.76 0.59"}], "lowest_complexes_found": [{"what": "the reactants' complex", "enthalpy_over_the_free_reactants_at_298_K_kJ_mol": {"ωB97M-V": -89.0, "PW6B95-D3(BJ)": -89.8, "PBE0-D3(BJ)": -101.6, "r²SCAN-D4": -116.2, "range": "27.2 kJ/mol, 27% of their mean size", "signs": "agree"}, "entropy_at_298_K_J_mol_K": -158.7, "parting": ["N–O 1.20 Å, order 1.57"], "forming": ["Ir–O 3.01 Å, order 0.11"], "other_bonds_between_the_two": ["Ir–N 2.10 Å, order 0.68", "Ir–N 2.05 Å, order 0.62"], "charge_on_the_first_reactants_atoms_e": 0.18}]}, {"whole_spin": "triplet", "tries": 624, "path": "The lowest found. A lower one may exist.", "stages": [{"saddle_between": "the reactants' complex and the products' complex, by descents on the potential, whose saddle is like this one", "imaginary_mode_cm-1": "264i", "enthalpy_over_the_free_reactants_at_298_K_kJ_mol": {"ωB97M-V": 61.5, "PW6B95-D3(BJ)": 77.5, "PBE0-D3(BJ)": 71.6, "r²SCAN-D4": 53.5, "range": "24.0 kJ/mol, 36% of their mean size", "signs": "agree"}, "of_which_zero_point_kJ_mol": -4.3, "entropy_at_298_K_J_mol_K": -146.5, "parting": ["N–O 1.33 Å, order 1.12"], "forming": ["Ir–O 2.18 Å, order 0.48"], "other_bonds_between_the_two": ["Ir–N 2.37 Å, order 0.36"], "charge_on_the_first_reactants_atoms_e": 0.3, "spin_on_them": 0.99, "structure_Å": "Ir 0.00 0.00 0.00; C 2.27 -3.48 -1.18; H 2.63 -4.37 -0.64; H 3.13 -2.93 -1.60; H 1.64 -3.79 -2.03; C 1.48 -2.55 -0.30; O 1.02 -1.52 -0.88; C 1.29 -2.86 1.07; H 1.73 -3.79 1.43; C 0.56 -2.10 1.98; C 0.39 -2.58 3.39; H 0.79 -1.82 4.08; H -0.69 -2.67 3.61; H 0.88 -3.54 3.57; O -0.02 -0.97 1.75; C -0.97 1.39 0.75; O -1.57 2.24 1.22; N -0.51 0.70 -2.21; N 0.52 1.27 -2.19; O 1.31 1.34 -1.12"}]}], "rates": {"whole_spin": "singlet", "°C": [100, 200, 300, 400], "log10_rate_constant_cm3_per_molecule_and_s": {"ωB97M-V": [-16.3, -15.8, -15.5, -15.2], "PW6B95-D3(BJ)": [-17.4, -16.7, -16.2, -15.8], "PBE0-D3(BJ)": [-17.4, -16.7, -16.2, -15.8], "r²SCAN-D4": [-13.3, -13.4, -13.5, -13.5], "range": [4.1, 3.3, 2.7, 2.3]}, "ωB97M-V_log10_chance_per_collision": [-6.9, -6.4, -6.1, -5.9], "ωB97M-V_limited_at_300_°C_by": "a saddle", "ωB97M-V_tunnelling_factor_at_the_highest_saddle": [1.1, 1.1, 1.0, 1.0]}, "doubts": ["An open 5d shell has strong spin–orbit coupling, which is left out, and can move these energies by tens of kJ/mol.", "N2O's saddles are easily missed. In 49 such reactions of carbonyls, half as many tries again raised three rates (6%) by two to six powers of ten, so a far faster path may exist.", "Some of these results are doubtful; see the notes after them."], "notes_on_the_results": {"doubts": ["The rate is the singlet path's, which the products in their lowest spins can reach only by a change of spin. That crossing wasn't calculated, and can make it far slower, unless they can first form in that spin at little cost."]}, "run_times": ["search over shapes, conformers and spins, with the learned potential OrbMol-v2, 4 runs (2 to 18 atoms): 12 to 107 s each on 4 vCPUs (AMD EPYC, Intel Xeon).", "ωB97X-D3(BJ) relaxations and vibrations, and single points in four functionals, in PySCF, 2 runs (17 to 18 atoms): 3,561 to 4,318 s each on 8 vCPUs (AMD EPYC).", "ωB97X-D3(BJ) relaxations and vibrations, and single points in four functionals, in PySCF, 2 runs (2 to 3 atoms): 9 to 39 s each on 4 vCPUs (AMD EPYC).", "search for a reaction's path, with the learned potential OrbMol-v2, 6 runs (20 atoms): 776 to 2,414 s each on 16 vCPUs (AMD EPYC, Intel Xeon).", "ωB97X-D3(BJ) saddle search and vibrations, and single points in four functionals, in PySCF, 2 runs (20 atoms): 1,434 to 4,090 s each on 16 vCPUs (AMD EPYC, Intel Xeon).", "ωB97X-D3(BJ) relaxation of a complex, its vibrations, and single points in four functionals, in PySCF (20 atoms): 2,043 s on 16 vCPUs (AMD EPYC)."]}